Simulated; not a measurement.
{"property": "cleavage with guests", "host": "Cu", "host_structure": "fcc", "plane": "(1 1 1)", "guest": "Ru on Cu sites", "coverage": "6.03 per nm², which is 1 in 3 of the plane's own cells", "series": ["The cleavage of fcc Cu on (1 1 1), with guests on Cu sites, 1 in 3 cells", "The cleavage of fcc Cu on (1 1 1), with Ru on Cu sites"], "definition": "The guests lie in an ordered sheet at the cut. The work of separation is the energy to part the crystal at a cut, per unit area, and so is the sum of the two new faces' energies. The rigid one moves the two sides apart with no atom relaxed, and the traction is its slope with the opening. The relaxed work's change for each guest is the guest's energy on the new face less that in the crystal, which is the segregation energy in Rice and Wang's theory of embrittlement. A negative one weakens the crystal. The number of guests is fixed, as in a fast fracture, and every cell is neutral. The relaxed work takes them from their lowest form in the crystal to their lowest on a face, and the rigid one parts the crystal as it has relaxed around them. The rigid values are those of one cut. The cut one layer further along, or one that leaves the guests on the other half, can be weaker. Other defects of the same atoms in the crystal, such as an interstitial guest beside a vacancy, weren't searched, and may be lower. The z axis is the plane's normal, so a slab's upper face is (1 1 1).", "method": "r²SCAN in VASP 6.6.1 (a patched build), on 21 sites that are 14.4 Å thick, in a cell of 4.38 × 4.38 Å at 60°, with about 12.5 Å of vacuum once they're apart. The learned potential PET-MAD ranked the plane's cuts, of which r²SCAN's lowest was taken, and searched the clean faces for a reconstruction in this cell. It then relaxed the guest from the faces' outermost Cu sites, and from each sort of Cu site in the crystal, in 22 relaxations. r²SCAN relaxed the lowest forms, and every value and structure here is DFT's. In the crystal the plane's lattice and the cell's lean were held, and its height relaxed on the coarser mesh, so the traction at no opening isn't quite zero. Moments were tried with the guest in the crystal and on a face. Proposed forms in which a layer peels off, or a whole dense plane of a clean face slides onto other sites, were left out, since in a metastable crystal they begin another phase. The slab's middle, with 3 of its atoms, was held as in the crystal. The rest was relaxed on 48 k-points, and the energy is on 144 k-points, with Methfessel–Paxton smearing of 0.3 eV and, where its faces differ, a dipole correction. A relaxation had that only if the slab has a gap and its two vacuum levels differ by over 1 eV. The closed cell has the same points in the plane, and its cut was opened by lengthening its third vector, with fewer points along that as it opens, which can move the curve's tail by up to 3% of the work. All values are from plane waves to 600 eV and the PAW datasets Cu_GW and Ru_sv_GW. Stresses were corrected for the basis's Pulay stress. The clean cells were run without spin. PBEsol, RPBE and r²SCAN+rVV10 repeated the key energies, and the traction at r²SCAN's peak, as single points on its structures, strained to their own lattices, but for r²SCAN+rVV10, which is on r²SCAN's. The other functionals had the starting moments of r²SCAN's magnetic states, and tried no others. Bader's charges are from critic2. Neighbours are listed out to 3.08 Å, or to 1.22 times the nearest one's distance if that is more, and gaps are those on the k-mesh. There is no spin–orbit coupling, zero-point motion or temperature.", "known_errors": "On the cases calculated so far, the main method missed its check against published measurements, most of them taken from abstracts or at second hand: against solutes' measured enthalpies of segregation to elements' surfaces, the sign was right in 63 of 69. The size was off by 85% (0.33 eV) at the median of 30, and typically 1.7 times the measured one, and the order was right in 87% of the pairs whose measurements differ by over 30%. In a few tests, a finer k-mesh, a thicker slab or single points in a second code, our DFT code, moved a guest's change in the relaxed work by about 0.01 eV, or under 1% of its cell's work. A harder search of 9 random cases moved none by over 0.01 eV. Those forms are included, but a face, or a guest on a site, may have a lower one too. The changes in the rigid work and the traction depend far more on the guest's form, and on how it lies to the cut: with N in AlN, two equally low forms give the first as 0.0 and −1.0 eV. ", "doubts": ["Some of these results are doubtful; see the notes after them."], "change_in_the_relaxed_work_eV_per_guest": {"r2SCAN": 0.14, "PBEsol": 0.24, "RPBE": 0.25, "r2SCAN+rVV10": 0.17}, "agreement_on_that_change": "The methods agree on the sign. They span 0.11 eV, or 55% of their mean size.", "change_in_the_relaxed_work_percent": {"r2SCAN": 4.2, "PBEsol": 6.9, "RPBE": 10.3, "r2SCAN+rVV10": 4.4}, "change_in_the_rigid_work_eV_per_guest": {"r2SCAN": 0.15, "PBEsol": 0.26, "RPBE": 0.28, "r2SCAN+rVV10": 0.18}, "change_in_the_peak_traction_percent": {"r2SCAN": 9.9, "PBEsol": 11.9, "RPBE": 16.2, "r2SCAN+rVV10": 9.2}, "agreement_on_the_traction's_change": "The methods agree on the sign. They span 7 percentage points, or 59% of their mean size.", "relaxed_work_of_separation_J_per_m2": {"with_guests": {"r2SCAN": 3.28, "PBEsol": 3.52, "RPBE": 2.45, "r2SCAN+rVV10": 3.89}, "clean": {"r2SCAN": 3.15, "PBEsol": 3.29, "RPBE": 2.23, "r2SCAN+rVV10": 3.73}}, "peak_traction_GPa": {"with_guests": {"r2SCAN": 24.3, "PBEsol": 26.5, "RPBE": 20.1, "r2SCAN+rVV10": 26.3}, "clean": {"r2SCAN": 22.1, "PBEsol": 23.7, "RPBE": 17.3, "r2SCAN+rVV10": 24.0}}, "cut": {"bonds_broken_in_the_cell": "9 Cu–Cu of 2.53 Å", "outermost_atoms": "3 Cu on both faces", "gap_between_its_atomic_planes_ang": 2.06}, "perfect_crystal_r2SCAN": {"space_group": "Fm-3m (225)", "conventional_cell_to_which_the_indices_refer": {"a_ang": 3.573}, "atoms": [{"element": "Cu", "neighbours_ang": "12 Cu at 2.527", "bader_charge_e": 0.0}]}, "guest_in_the_crystal_r2SCAN": {"distance_from_the_cut's_middle_ang": 1.06, "neighbours_ang": "6 Cu at 2.527, 6 Cu at 2.580", "bader_charge_e": -0.22, "moment_muB": 0.81, "expansion_along_the_normal_ang": 0.11, "starts_on_the_coarser_mesh": [{"start": "one of the search's", "energy_eV": 0.02, "distance_from_the_cut's_middle_ang": 1.06, "neighbours_ang": "6 Cu at 2.527, 6 Cu at 2.580"}, {"start": "a trial of moments", "ended": "as the one given"}], "structure": {"cell_ang": [[3.79, -2.188, 0.0], [3.79, 2.188, 0.0], [-1.263, 0.729, 14.548]], "atoms_ang": ["Cu 1.257 0.733 1.079", "Cu 2.526 1.456 3.146", "Cu 3.788 2.187 5.203", "Cu 5.051 2.919 7.256", "Cu 6.315 3.645 9.324", "Cu 7.571 4.373 11.385", "Cu 3.799 0.733 1.085", "Cu 5.056 1.461 3.146", "Cu 6.320 2.187 5.214", "Cu 7.582 2.918 7.267", "Cu 8.844 3.650 9.324", "Cu 10.113 4.373 11.391", "Cu 11.371 5.106 13.509", "Cu 6.318 0.720 1.085", "Cu 7.582 1.458 3.145", "Cu 8.843 2.190 5.203", "Cu 10.107 2.916 7.267", "Cu 11.368 3.648 9.324", "Cu 12.632 4.386 11.385", "Cu 13.897 5.105 13.509", "Ru 8.844 5.106 13.509"]}}, "guest_on_a_face_r2SCAN": {"face": "upper", "height_over_the_host's_outermost_atom_ang": -0.1, "neighbours_ang": "9 Cu at 2.528", "bader_charge_e": -0.14, "moment_muB": 1.2, "work_function_eV": {"upper_face": 5.01, "lower_face": 4.86}, "moment_muB_per_cell": 1.39, "starts_on_the_coarser_mesh": [{"start": "one of the search's", "energy_eV": 0.05, "face": "upper", "height_over_the_host's_outermost_atom_ang": -0.1, "neighbours_ang": "9 Cu at 2.527"}, {"start": "a trial of moments", "ended": "as the one given"}], "structure": {"cell_ang": [[3.79, -2.188, 0.0], [3.79, 2.188, 0.0], [0.0, 0.0, 24.9]], "atoms_ang": ["Cu 1.264 0.728 6.287", "Cu 2.528 1.458 8.335", "Cu 3.789 2.186 10.386", "Cu 5.054 2.917 12.439", "Cu 6.318 3.647 14.500", "Cu 7.570 4.369 16.562", "Cu 3.791 0.728 6.294", "Cu 5.054 1.458 8.335", "Cu 6.319 2.186 10.386", "Cu 7.581 2.917 12.439", "Cu 8.844 3.645 14.500", "Cu 10.119 4.369 16.562", "Cu 11.371 5.105 18.717", "Cu 6.317 0.728 6.294", "Cu 7.581 1.458 8.335", "Cu 8.844 2.189 10.386", "Cu 10.107 2.917 12.439", "Cu 11.370 3.647 14.500", "Cu 12.634 4.388 16.562", "Cu 13.898 5.105 18.717", "Ru 8.844 5.105 18.618"]}}, "clean_slab_r2SCAN": {"work_function_eV": 4.85, "largest_move_from_the_crystal's_sites_ang": 0.03}, "rigid_opening_with_guests_r2SCAN": {"columns": ["opening_ang", "energy_J_per_m2", "traction_GPa", "largest_moment_muB"], "rows": ["0 | 0.0 | 0.06 | 0.81", "0.25 | 0.308 | 20.6 | 0.93", "0.45 | 0.771 | 24.3 | 1.06", "0.65 | 1.25 | 22.9 | 1.21", "0.9 | 1.771 | 18.7 | 1.33", "1.4 | 2.493 | 10.8 | 1.4", "2.2 | 3.032 | 3.84 | 1.39", "apart | 3.298 | – | 1.34"]}, "rigid_opening_clean_r2SCAN": {"columns": ["opening_ang", "energy_J_per_m2", "traction_GPa"], "rows": ["0 | 0.0 | -0.07", "0.25 | 0.282 | 18.6", "0.45 | 0.702 | 22.1", "0.65 | 1.141 | 21.2", "0.9 | 1.628 | 17.7", "1.4 | 2.323 | 10.6", "2.2 | 2.871 | 4.16", "apart | 3.151 | –"]}, "notes_on_the_results": {"doubts": ["From either of two starts, a single point for PBEsol's value kept under half the moments of the state that it repeats, so it may be another magnetic state's.", "From either of two starts, a single point for RPBE's value kept under half the moments of the state that it repeats, so it may be another magnetic state's."]}, "run_times": ["r²SCAN relaxation of the crystal, in VASP (1 atoms): 227 s on 16 vCPUs (AMD EPYC).", "a search of cuts and their faces on the learned potential PET-MAD (7 atoms): 66 s on 16 vCPUs (Intel Xeon).", "r²SCAN relaxation of a slab, in VASP (7 atoms): 104 s on 16 vCPUs (AMD EPYC).", "r²SCAN relaxation of a slab, from a shake, in VASP (7 atoms): 236 s on 16 vCPUs (AMD EPYC).", "a search of faces in a wider cell on the learned potential PET-MAD (21 atoms): 143 s on 16 vCPUs (Intel Xeon).", "r²SCAN relaxation of a slab, in VASP, 3 runs (21 atoms): 180 to 575 s each on 32 vCPUs (AMD EPYC, Intel Xeon).", "r²SCAN relaxation of a slab, from a shake, in VASP (21 atoms): 922 s on 32 vCPUs (AMD EPYC).", "a search of a guest's sites on the learned potential PET-MAD (21 atoms): 90 s on 16 vCPUs (AMD EPYC).", "r²SCAN single point of the closed cell, in VASP, 3 runs (21 atoms): 164 to 2,247 s each on 32 vCPUs (AMD EPYC).", "r²SCAN single point of a slab, in VASP, 4 runs (21 atoms): 316 to 1,308 s each on 32 vCPUs (AMD EPYC, Intel Xeon).", "r²SCAN single point of a partly opened cut, in VASP, 12 runs (21 atoms): 318 to 2,574 s each on 32 vCPUs (AMD EPYC, Intel Xeon).", "PBEsol relaxation of the crystal, in VASP (1 atoms): 38 s on 16 vCPUs (AMD EPYC).", "PBEsol single point of the closed cell, in VASP, 3 runs (21 atoms): 495 to 1,942 s each on 32 vCPUs (AMD EPYC, Intel Xeon).", "PBEsol single point of a slab, in VASP, 6 runs (21 atoms): 108 to 1,561 s each on 32 vCPUs (AMD EPYC, Intel Xeon).", "PBEsol single point of a partly opened cut, in VASP, 3 runs (21 atoms): 450 to 2,067 s each on 32 vCPUs (AMD EPYC).", "RPBE relaxation of the crystal, in VASP (1 atoms): 43 s on 16 vCPUs (AMD EPYC).", "RPBE single point of the closed cell, in VASP, 3 runs (21 atoms): 544 to 2,452 s each on 32 vCPUs (AMD EPYC).", "RPBE single point of a slab, in VASP, 4 runs (21 atoms): 114 to 840 s each on 32 vCPUs (AMD EPYC, Intel Xeon).", "RPBE single point of a partly opened cut, in VASP, 3 runs (21 atoms): 272 to 1,031 s each on 32 vCPUs (Intel Xeon).", "r²SCAN+rVV10 single point of the closed cell, in VASP, 2 runs (21 atoms): 555 to 2,430 s each on 32 vCPUs (AMD EPYC, Intel Xeon).", "r²SCAN+rVV10 single point of a slab, in VASP, 4 runs (21 atoms): 225 to 1,685 s each on 32 vCPUs (AMD EPYC, Intel Xeon).", "r²SCAN+rVV10 single point of a partly opened cut, in VASP, 2 runs (21 atoms): 608 to 1,982 s each on 32 vCPUs (AMD EPYC).", "r²SCAN relaxation of the crystal with its guest, in VASP, 2 runs (21 atoms): 516 to 592 s each on 32 vCPUs (AMD EPYC, Intel Xeon)."]}